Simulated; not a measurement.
{"material": "R-3m PtCoO₂(01-12) on R-3m KLuS₂(10-14)", "family": "metals on semiconductors and insulators", "design": {"substrate": "KLuS2", "film": "PtCoO2", "fit": 1}, "method": "One abrupt interface between two stoichiometric slabs in vacuum, at 0 K, with the film strained to the substrate. Indices are on the axes of each space group's standard setting. Each crystal was relaxed beforehand in r²SCAN+rVV10 in VASP. The learned potential PET-MAD ranked its faces and endings, and with D3 chose the arrangement, and but for magnetic metals and some other magnets set the film's thinning and inner displacements and each slab's far face, which DFT holds as they are. r²SCAN+rVV10 in our DFT code (PAW, 480 eV, dipole correction) relaxed up to 6 Å on each side of the interface, and the same atoms of each slab alone, for up to three pairs of endings. The values are those of the pair with the highest work of separation less the cost of its two cuts, which is the potential's less what the bare slabs gain in DFT. Band edges are those of the unstrained bulk crystals in HSE06, plus any spin–orbit shift from r²SCAN in VASP, lined up by the atoms' potentials in each slab's middle, and followed to the interface along any field there.", "check_against_measurements": {"summary": "The barriers were compared with published measurements on 249 pairs, whatever face was measured and with a pair's two barriers related by its measured gap, and were 0.45 eV off for electrons and 0.53 for holes (root mean square), with the largest misses on wide gaps. Their differences between two substrates under one metal beat predicting none, though for electrons only narrowly without the gaps of over 5 eV, but those between two metals on one substrate didn't: they were 0.44 eV off against 0.38, though 70% of those measured at 0.2 eV or more had the right sign. The works were compared with those of 62 pairs, mostly from liquid drops on ceramics or glass and then raised by 28% (the median by which the solid metals' calculated surface energies exceed their liquids' measured surface tensions), and were 0.76 J/m² too high on average, most of all on nitrides, SiC and diamond, and their differences were worse than predicting none (1.04 against 0.54 J/m²). The dipole is unchecked. Where two metals' barriers were calculated to differ by 0.65 eV or more, the measured difference was typically a third of that, so a ranking of metals is the calculation's, and may not hold in real contacts. The 25 electron barriers that were calculated at 0.6 eV or less, with 1.5 eV or more for holes, were 0.5 eV too low on average. About a fifth of the library was added after this comparison: most of its magnets, ordered alloys and semimetals, every crystal of over 24 atoms, and those with Pr, Nd or a noble gas. Eleven electron barriers with those metals, seven of them Cr's, were then 0.77 eV off, or 0.43 without Cr on BN, which was 2.2 eV too low. Three more were stopped unfinished.", "properties": {"electron barrier": {"bar": "missed, with an error in a change of substrate of 0.63 eV, against a bar of 0.40 and 1.31 for predicting no change", "least_change_taken_as_resolved": "0.65 eV"}, "hole barrier": {"bar": "missed, with an error in a change of substrate of 0.80 eV, against a bar of 0.40 and 1.71 for predicting no change", "least_change_taken_as_resolved": "0.8 eV"}}, "failed": {"a barrier's change between two metals on one substrate": "an error of 0.44 eV, against a bar of 0.40 and 0.38 for predicting no change", "work of separation": "an error in a change of 1.04 J/m², against a bar of 0.45 and 0.54 for predicting no change"}}, "warnings": ["The 4f electrons of Lu are held in the core, as for a trivalent atom, by pslibrary's PAW files with an added f projector that was set by agreement with VASP.", "Nothing tests whether the two crystals would react, or whether this interface could be grown. Other faces, endings or oxygen contents can give very different values."], "caution": "Some of these results are doubtful; see the notes after them.", "substrate": {"formula": "KLuS2", "space_group": "R-3m", "lattice_lengths_A": [3.928, 3.928, 21.756], "face": "(10-14)", "cells_in_the_ending": 1, "outer_planes_before_relaxing": "KLuS, S at 0.4 Å, KLuS at 3.0 Å", "hse06_gap_eV": 3.28, "r2scan_rvv10_gap_without_spin_orbit_coupling_eV": 2.74, "spin_orbit_coupling_included": true, "bare_ionisation_energy_eV": 5.31, "bare_electron_affinity_eV": 2.03}, "film": {"formula": "PtCoO2", "space_group": "R-3m", "lattice_lengths_A": [2.815, 2.815, 17.819], "face": "(01-12)", "cells_in_the_ending": 1, "outer_planes_before_relaxing": "O, PtCo at 0.5 Å, O at 1.1 Å, O at 2.4 Å", "note": "The lattice lengths are the unstrained crystal's, and the bare levels the strained film's.", "bare_work_function_eV": 5.24}, "fit": "6 cells of PtCoO₂(01-12) on 3 of KLuS₂(10-14), with [2-1-10] along [20-2-1], in 100.8 Å² and 204 atoms; the film is strained by +1.3% and −4.3% in the plane and +2.0% along its normal", "values": {"electron_barrier_eV": 1.91, "hole_barrier_eV": 1.37, "work_of_separation_J_per_m2": 0.92, "shortest_distance_across_A": 2.16, "interface_dipole_eV": 1.3}, "standard_errors": {}, "definitions": {"electron_barrier_eV": "The substrate's conduction edge less the Fermi level.", "hole_barrier_eV": "The Fermi level less the substrate's valence edge.", "work_of_separation_J_per_m2": "The energy to part the interface into two relaxed slabs, with the film still strained.", "shortest_distance_across_A": "The shortest distance between an atom of the substrate and one of the film.", "interface_dipole_eV": "How far joining raises the film's levels against the substrate's, from where a common vacuum level puts them."}, "search": ["the learned potential PET-MAD, with D3's dispersion, relaxed 32 placings, and has a work of separation of 0.93 J/m² for this one", "KLuS₂ ends, before relaxing and in one cell of its face, in KLuS, S at 0.4 Å, KLuS at 3.0 Å", "PtCoO₂ ends, before relaxing and in one cell of its face, in O, PtCo at 0.5 Å, O at 1.1 Å, O at 2.4 Å"], "other_endings": [], "bonding": "shortest distance across 2.16 Å (O–Lu, the film's atom first); contacts within 1.17 times their covalent radii and 0.7 Å of both atoms' shortest: O–Lu 2.0 per nm² at 2.16–2.30 Å, Co–S 2.0 per nm² at 2.38–2.64 Å, Pt–S 2.0 per nm² at 2.60–2.69 Å, O–K 4.0 per nm² at 2.69–2.90 Å, Pt–Lu 1.0 per nm² at 2.98 Å, Co–K 3.0 per nm² at 3.01–3.63 Å, Pt–K 2.0 per nm² at 3.37–3.40 Å", "structure": {"cell_A": [[0.0, 8.554, 0.0], [-11.785, 0.0, 0.0], [0.0, 0.0, 44.8]], "symbols": "S K Lu S S K Lu S S K Lu S S K Lu S S K Lu S S K Lu S S K Lu S S K Lu S S K Lu S S K Lu S S K Lu S S K Lu S S K Lu S S K Lu S S K Lu S S K Lu S S K Lu S S K Lu S S K Lu S S K Lu S S K Lu S O Co Pt O O Co Pt O O Co Pt O O Co Pt O O Co Pt O O Co Pt O O Co Pt O O Co Pt O O Co Pt O O Co Pt O O Co Pt O O Co Pt O O Co Pt O O Co Pt O O Co Pt O O Co Pt O O Co Pt O O Co Pt O O Co Pt O O Co Pt O O Co Pt O O Co Pt O O Co Pt O O Co Pt O O Co Pt O O Co Pt O O Co Pt O O Co Pt O O Co Pt O O Co Pt O", "substrate_atoms": 84, "positions_from_the_learned_potential_A": [[-5.89, 0.16, 7.16], [-3.92, 6.21, 7.17], [-3.93, 1.85, 7.59], [-5.89, 3.73, 7.54], [-3.93, 1.95, 10.16], [-5.89, 8.04, 10.22], [-5.89, 3.83, 10.23], [-3.93, 5.65, 10.41], [-5.89, 3.78, 12.94], [-3.93, 1.34, 13.13], [-3.93, 5.62, 13.13], [-5.89, 7.45, 13.32], [-3.93, 5.59, 15.82], [-5.89, 3.14, 16.01], [-5.89, 7.42, 16.01], [-3.93, 0.7, 16.21], [-5.89, 7.39, 18.71], [-3.93, 4.95, 18.9], [-3.93, 0.67, 18.9], [-5.89, 2.5, 19.09], [-3.94, 0.62, 21.57], [-5.88, 6.75, 21.89], [-5.89, 2.47, 21.85], [-3.97, 4.31, 21.94], [-5.83, 2.43, 24.53], [-7.87, 0.02, 24.8], [-7.94, 4.11, 24.82], [-5.81, 5.86, 25.61], [-1.96, 0.16, 7.16], [-11.78, 6.21, 7.17], [-11.78, 1.85, 7.59], [-1.96, 3.73, 7.54], [-11.78, 1.95, 10.16], [-1.96, 8.04, 10.22], [-1.96, 3.83, 10.23], [-11.78, 5.65, 10.41], [-1.96, 3.78, 12.94], [-0.0, 1.34, 13.13], [-0.0, 5.62, 13.13], [-1.96, 7.45, 13.32], [-0.0, 5.59, 15.82], [-1.96, 3.14, 16.01], [-1.96, 7.42, 16.01], [-0.0, 0.7, 16.21], [-1.96, 7.39, 18.71], [-0.0, 4.95, 18.9], [-0.0, 0.67, 18.9], [-1.96, 2.5, 19.09], [-11.78, 0.62, 21.57], [-1.96, 6.72, 21.6], [-1.96, 2.47, 21.74], [-11.75, 4.29, 21.89], [-1.92, 2.38, 24.31], [-3.75, 8.55, 24.67], [-3.72, 4.24, 24.66], [-1.94, 6.09, 24.41], [-9.82, 0.16, 7.16], [-7.85, 6.21, 7.17], [-7.86, 1.85, 7.59], [-9.82, 3.73, 7.54], [-7.85, 1.95, 10.16], [-9.82, 8.04, 10.22], [-9.82, 3.83, 10.23], [-7.86, 5.65, 10.41], [-9.82, 3.78, 12.94], [-7.86, 1.34, 13.13], [-7.86, 5.62, 13.13], [-9.82, 7.45, 13.32], [-7.86, 5.59, 15.82], [-9.82, 3.14, 16.01], [-9.82, 7.42, 16.01], [-7.86, 0.7, 16.21], [-9.82, 7.39, 18.71], [-7.86, 4.95, 18.9], [-7.86, 0.67, 18.9], [-9.82, 2.5, 19.09], [-7.86, 0.61, 21.62], [-9.84, 6.74, 21.91], [-9.83, 2.46, 21.82], [-7.86, 4.32, 22.09], [-9.95, 2.41, 24.52], [-0.08, 8.52, 24.73], [-0.12, 4.28, 24.59], [-9.97, 5.98, 25.02], [-7.01, 1.42, 37.64], [-6.0, 8.55, 37.05], [-8.84, 1.43, 36.99], [-4.86, 1.42, 36.5], [-6.48, 0.0, 35.25], [-5.4, 1.43, 34.69], [-8.35, 0.0, 34.65], [-4.34, 0.0, 34.1], [-5.96, 1.43, 32.87], [-4.89, 0.0, 32.3], [-7.83, 1.43, 32.3], [-3.82, 1.43, 31.75], [-5.45, 8.55, 30.52], [-4.38, 1.44, 29.97], [-7.33, 8.53, 29.95], [-9.2, 8.55, 29.37], [-4.92, 1.44, 28.19], [-9.69, 0.01, 27.59], [-6.81, 1.43, 27.67], [-8.63, 1.39, 27.01], [-1.12, 1.42, 37.64], [-0.11, 8.55, 37.05], [-2.95, 1.43, 36.99], [-10.75, 1.42, 36.5], [-0.58, 0.0, 35.25], [-11.29, 1.43, 34.69], [-2.46, 0.0, 34.65], [-10.23, 0.0, 34.1], [-0.07, 1.43, 32.87], [-10.78, 0.0, 32.3], [-1.94, 1.43, 32.3], [-9.71, 1.43, 31.72], [-11.33, 0.0, 30.5], [-10.27, 1.44, 29.9], [-1.42, 8.55, 29.97], [-3.3, 0.0, 29.45], [-10.84, 1.44, 28.09], [-3.81, 8.55, 27.68], [-0.97, 1.43, 27.61], [-2.83, 1.38, 27.0], [-7.01, 4.27, 37.64], [-6.0, 2.85, 37.05], [-8.84, 4.28, 36.99], [-4.86, 4.28, 36.5], [-6.48, 2.85, 35.25], [-5.4, 4.28, 34.69], [-8.35, 2.85, 34.65], [-4.34, 2.85, 34.1], [-5.96, 4.28, 32.87], [-4.89, 2.85, 32.3], [-7.83, 4.28, 32.3], [-3.81, 4.28, 31.73], [-5.46, 2.86, 30.52], [-4.37, 4.28, 29.93], [-7.34, 2.89, 29.93], [-9.22, 2.87, 29.28], [-4.9, 4.25, 28.15], [-9.72, 2.82, 27.48], [-6.76, 4.23, 27.6], [-8.62, 4.24, 26.9], [-1.12, 4.27, 37.64], [-0.11, 2.85, 37.05], [-2.95, 4.28, 36.99], [-10.75, 4.28, 36.5], [-0.58, 2.85, 35.25], [-11.29, 4.28, 34.69], [-2.46, 2.85, 34.65], [-10.23, 2.85, 34.1], [-0.07, 4.28, 32.87], [-10.78, 2.85, 32.3], [-1.94, 4.28, 32.3], [-9.71, 4.28, 31.69], [-11.34, 2.86, 30.5], [-10.29, 4.29, 29.85], [-1.43, 2.87, 29.95], [-3.3, 2.86, 29.38], [-10.85, 4.3, 27.97], [-3.83, 2.82, 27.58], [-0.96, 4.27, 27.42], [-2.88, 4.25, 26.8], [-7.01, 7.13, 37.64], [-6.0, 5.7, 37.05], [-8.84, 7.13, 36.99], [-4.86, 7.13, 36.5], [-6.48, 5.7, 35.25], [-5.4, 7.13, 34.69], [-8.35, 5.7, 34.65], [-4.34, 5.7, 34.1], [-5.96, 7.13, 32.87], [-4.89, 5.7, 32.3], [-7.83, 7.13, 32.3], [-3.81, 7.12, 31.75], [-5.46, 5.7, 30.52], [-4.36, 7.11, 29.96], [-7.35, 5.7, 29.96], [-9.21, 5.7, 29.26], [-4.91, 7.13, 28.21], [-9.69, 5.74, 27.37], [-6.78, 7.18, 27.66], [-8.6, 7.22, 27.01], [-1.12, 7.13, 37.64], [-0.11, 5.7, 37.05], [-2.95, 7.13, 36.99], [-10.75, 7.13, 36.5], [-0.58, 5.7, 35.25], [-11.29, 7.13, 34.69], [-2.46, 5.7, 34.65], [-10.23, 5.7, 34.1], [-0.07, 7.13, 32.87], [-10.78, 5.7, 32.3], [-1.94, 7.13, 32.3], [-9.71, 7.13, 31.71], [-11.34, 5.7, 30.49], [-10.27, 7.11, 29.89], [-1.43, 5.68, 29.93], [-3.3, 5.69, 29.32], [-10.83, 7.11, 28.05], [-3.89, 5.72, 27.52], [-0.98, 7.12, 27.61], [-2.83, 7.17, 27.02]], "relaxed_positions_A": [[-5.89, 0.16, 7.16], [-3.92, 6.21, 7.17], [-3.93, 1.85, 7.59], [-5.89, 3.73, 7.54], [-3.93, 1.95, 10.16], [-5.89, 8.04, 10.22], [-5.89, 3.83, 10.23], [-3.93, 5.65, 10.41], [-5.89, 3.78, 12.94], [-3.93, 1.34, 13.13], [-3.93, 5.62, 13.13], [-5.89, 7.45, 13.32], [-3.93, 5.59, 15.82], [-5.89, 3.14, 16.01], [-5.89, 7.42, 16.01], [-3.93, 0.7, 16.21], [-5.89, 7.39, 18.71], [-3.93, 4.95, 18.9], [-3.93, 0.67, 18.9], [-5.89, 2.5, 19.09], [-3.94, 0.63, 21.57], [-5.88, 6.75, 21.84], [-5.88, 2.47, 21.83], [-3.96, 4.3, 21.96], [-5.8, 2.45, 24.53], [-7.85, 0.02, 24.79], [-7.94, 4.1, 24.83], [-5.79, 5.83, 25.7], [-1.96, 0.16, 7.16], [-11.78, 6.21, 7.17], [-11.78, 1.85, 7.59], [-1.96, 3.73, 7.54], [-11.78, 1.95, 10.16], [-1.96, 8.04, 10.22], [-1.96, 3.83, 10.23], [-11.78, 5.65, 10.41], [-1.96, 3.78, 12.94], [0.0, 1.34, 13.13], [0.0, 5.62, 13.13], [-1.96, 7.45, 13.32], [0.0, 5.59, 15.82], [-1.96, 3.14, 16.01], [-1.96, 7.42, 16.01], [0.0, 0.7, 16.21], [-1.96, 7.39, 18.71], [0.0, 4.95, 18.9], [0.0, 0.67, 18.9], [-1.96, 2.5, 19.09], [-11.77, 0.64, 21.57], [-1.95, 6.73, 21.6], [-1.96, 2.47, 21.73], [-11.75, 4.28, 21.9], [-1.93, 2.39, 24.31], [-3.8, 8.55, 24.66], [-3.71, 4.24, 24.66], [-1.95, 6.09, 24.42], [-9.82, 0.16, 7.16], [-7.85, 6.21, 7.17], [-7.86, 1.85, 7.59], [-9.82, 3.73, 7.54], [-7.85, 1.95, 10.16], [-9.82, 8.04, 10.22], [-9.82, 3.83, 10.23], [-7.86, 5.65, 10.41], [-9.82, 3.78, 12.94], [-7.86, 1.34, 13.13], [-7.86, 5.62, 13.13], [-9.82, 7.45, 13.32], [-7.86, 5.59, 15.82], [-9.82, 3.14, 16.01], [-9.82, 7.42, 16.01], [-7.86, 0.7, 16.21], [-9.82, 7.39, 18.71], [-7.86, 4.95, 18.9], [-7.86, 0.67, 18.9], [-9.82, 2.5, 19.09], [-7.86, 0.64, 21.62], [-9.84, 6.75, 21.88], [-9.83, 2.46, 21.8], [-7.86, 4.31, 22.12], [-9.95, 2.42, 24.57], [-0.08, 8.52, 24.69], [-0.13, 4.28, 24.58], [-9.96, 5.97, 25.02], [-7.03, 1.42, 37.65], [-6.02, 8.55, 37.07], [-8.86, 1.42, 37.01], [-4.88, 1.42, 36.52], [-6.5, -0.0, 35.27], [-5.43, 1.42, 34.71], [-8.38, -0.0, 34.67], [-4.36, -0.0, 34.12], [-5.99, 1.43, 32.89], [-4.91, -0.0, 32.32], [-7.86, 1.43, 32.32], [-3.84, 1.43, 31.77], [-5.46, 8.54, 30.53], [-4.38, 1.43, 29.97], [-7.34, 8.53, 29.95], [-9.21, 8.55, 29.37], [-4.91, 1.43, 28.2], [-9.68, 0.01, 27.59], [-6.8, 1.44, 27.7], [-8.63, 1.39, 27.02], [-1.14, 1.42, 37.65], [-0.13, 8.55, 37.07], [-2.97, 1.42, 37.01], [-10.78, 1.42, 36.52], [-0.61, -0.0, 35.27], [-11.32, 1.42, 34.71], [-2.48, -0.0, 34.67], [-10.25, -0.0, 34.12], [-0.09, 1.43, 32.89], [-10.8, -0.0, 32.32], [-1.97, 1.43, 32.32], [-9.73, 1.43, 31.74], [-11.34, 0.0, 30.51], [-10.27, 1.44, 29.91], [-1.43, 8.55, 29.97], [-3.3, 0.0, 29.45], [-10.83, 1.44, 28.1], [-3.8, 8.55, 27.67], [-0.96, 1.43, 27.62], [-2.82, 1.38, 27.01], [-7.03, 4.27, 37.65], [-6.02, 2.85, 37.07], [-8.86, 4.28, 37.01], [-4.88, 4.27, 36.52], [-6.5, 2.85, 35.27], [-5.43, 4.28, 34.71], [-8.38, 2.85, 34.67], [-4.36, 2.85, 34.12], [-5.99, 4.28, 32.89], [-4.91, 2.85, 32.32], [-7.86, 4.28, 32.32], [-3.84, 4.28, 31.75], [-5.47, 2.86, 30.53], [-4.38, 4.27, 29.94], [-7.35, 2.89, 29.94], [-9.22, 2.87, 29.29], [-4.9, 4.24, 28.16], [-9.71, 2.82, 27.46], [-6.75, 4.2, 27.6], [-8.6, 4.22, 26.88], [-1.14, 4.27, 37.65], [-0.13, 2.85, 37.07], [-2.97, 4.28, 37.01], [-10.78, 4.27, 36.52], [-0.61, 2.85, 35.27], [-11.32, 4.28, 34.71], [-2.48, 2.85, 34.67], [-10.25, 2.85, 34.12], [-0.09, 4.28, 32.89], [-10.8, 2.85, 32.32], [-1.97, 4.28, 32.32], [-9.73, 4.28, 31.71], [-11.34, 2.86, 30.5], [-10.29, 4.29, 29.86], [-1.44, 2.86, 29.96], [-3.3, 2.86, 29.39], [-10.82, 4.29, 27.99], [-3.82, 2.81, 27.57], [-0.95, 4.27, 27.44], [-2.88, 4.25, 26.8], [-7.03, 7.12, 37.65], [-6.02, 5.7, 37.07], [-8.86, 7.13, 37.01], [-4.88, 7.13, 36.52], [-6.5, 5.7, 35.27], [-5.43, 7.13, 34.71], [-8.38, 5.7, 34.67], [-4.36, 5.7, 34.12], [-5.99, 7.13, 32.89], [-4.91, 5.7, 32.32], [-7.86, 7.13, 32.32], [-3.84, 7.12, 31.77], [-5.47, 5.7, 30.53], [-4.37, 7.11, 29.97], [-7.35, 5.69, 29.97], [-9.21, 5.7, 29.28], [-4.89, 7.14, 28.21], [-9.67, 5.74, 27.38], [-6.76, 7.22, 27.67], [-8.6, 7.24, 27.0], [-1.14, 7.12, 37.65], [-0.13, 5.7, 37.07], [-2.97, 7.13, 37.01], [-10.78, 7.13, 36.52], [-0.61, 5.7, 35.27], [-11.32, 7.13, 34.71], [-2.48, 5.7, 34.67], [-10.25, 5.7, 34.12], [-0.09, 7.13, 32.89], [-10.8, 5.7, 32.32], [-1.97, 7.13, 32.32], [-9.73, 7.12, 31.73], [-11.35, 5.7, 30.5], [-10.28, 7.11, 29.89], [-1.44, 5.68, 29.94], [-3.3, 5.68, 29.34], [-10.81, 7.11, 28.07], [-3.89, 5.71, 27.52], [-0.97, 7.1, 27.62], [-2.83, 7.17, 27.01]], "largest_force_eV_per_A": 0.075}, "notes_on_the_results": {"known_limit": "Against measurements of liquid metals on crystals with a gap, this method's works of separation did worse than predicting no change. They are those of ideal, clean faces, and can be many times the measured ones, above all on diamond, SiC and nitrides. Where our DFT code holds a lanthanide's 4f shell in the core, it uses pslibrary's PAW files with an added f projector. That projector was set by agreement with VASP, so a repeat in VASP isn't wholly independent. "}, "run_times": ["structure search with the learned potential PET-MAD and D3 (204 atoms): 324 s on 16 vCPUs (AMD EPYC).", "r²SCAN+rVV10 potentials and edges of a bulk crystal in our DFT code (4 atoms): 3 s on 16 vCPUs (AMD EPYC).", "HSE06 band edges of a bulk crystal in our DFT code (4 atoms): 24 s on 16 vCPUs (AMD EPYC).", "r²SCAN+rVV10 relaxation of a slab in our DFT code, 2 runs (84 to 204 atoms): 256 to 8,684 s each on 16 vCPUs (AMD EPYC, Intel Xeon).", "r²SCAN+rVV10 single point of a slab in our DFT code (204 atoms): 1,233 s on 60 vCPUs (AMD EPYC).", "r²SCAN+rVV10 single point of a slab in our DFT code (84 atoms): 377 s on 16 vCPUs (Intel Xeon).", "r²SCAN+rVV10 relaxation of a slab in our DFT code (120 atoms): 111 s on 16 vCPUs (AMD EPYC).", "r²SCAN+rVV10 single point of a slab in our DFT code (120 atoms): 213 s on 16 vCPUs (Intel Xeon)."]}